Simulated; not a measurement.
{"film": "amorphous In–Ga–Zn oxide (In:Ga:Zn = 5:1:6)", "defect": "an oxygen vacancy", "series": "Oxygen vacancies in amorphous In–Ga–Zn oxide (In:Ga:Zn = 5:1:6), from site to site", "method": "Plane-wave PAW DFT in our DFT code, at the one k-point (¼, ¼, ¼) and at the film's own fixed lattice. r²SCAN found the structures, with the middle of a smooth cutoff at 330 eV in the searches and then at 540 eV. HSE06, DD-PBE0 and HISS are single points at those structures, at 510 eV. DD-PBE0 has 1/ε∞ = 0.256 of exact exchange, by the film's calculated ε∞, and HISS is a double range-separated hybrid. An even number of electrons was relaxed without spin, and then tested for a lower magnetic state in r²SCAN, but in the hybrids only at saddles with a narrow gap. \"HSE06, relaxed\" is no single point, but has each structure converged again in HSE06. At each charge DFT relaxed starting structures about the site, and for a full shell that stayed there a learned potential proposed more. The lowest form at the site was taken, which needn't be the lowest in the cell. Where hops were searched, it then settled, step by step, into any lower minimum that it reaches with its electrons kept, either over less than 0.2 eV or, if that minimum is no hop away, by a way no higher than its lowest hop. Values are for the settled form unless they say otherwise. A vacancy lies at that O site of the perfect film which is left over when all O are matched to those by the least movement, so it can move while trapped electrons stay on some of the same metals. An ionised one often settles at another site, and its main level then includes that move. Annealing, which wasn't done, would let an ionised one find lower sites and the glass close up further about it, and so raise its levels. A hop moves an O or H by over 1.5 Å to another site, or changes what an H is bonded to. It keeps any trapped electrons at every minimum and saddle on its way, and in r²SCAN has a barrier back of at least 0.15 eV. Its barrier is r²SCAN's highest saddle over the start, with no zero-point energy or correction for images. Where it has several, those within 0.1 eV of that one were tested too, and some lower ones, as where its prefactor is large. Its rate adds the waiting time over any of them that lengthens the wait by a quarter or more in some method. An untested one may still be the slowest. A rate is along that one way, and counts no time in any minimum but the start. A hop's end may fall further. A single hop may be undone, so these aren't the activation energies of diffusion. Climbing-image nudged elastic bands (NEBs) ran towards the likeliest neighbouring minima. A saddle was sought at each hump, and any that converged was relaxed down both sides, until saddles, or NEBs with no hump, joined the two ends, or a few rounds had run. The lowest hops found are given, with each sort of end in turn. Rates are from harmonic transition-state theory with quantum modes and no thermal expansion, times Skodje and Truhlar's tunnelling factor for a parabolic barrier. A prefactor is one saddle's rate divided by exp(−barrier/kT), so it includes the zero-point energy, which the barrier leaves out. Every method's rate has r²SCAN's prefactor, in which any other mode within 15 cm⁻¹ of zero counts as 15. The modes are the whole cell's, at the lower cutoff. Structures and charges are r²SCAN's. In, Ga and Zn count as bonded to O within 2.65, 2.35 and 2.5 Å, and to H within 2.45, 2.2 and 2.25. A bond to O is broken or made if it passes that by 0.15 Å on both sides. Coordinates are in Å from the O, the vacant site, the H or the middle of two H.", "film's_making": "The film is modelled by 7 cubic, periodic and stoichiometric cells of 162 atoms, with no surface and no hydrogen of their own. A learned potential cooled each from a melt, at 10 K/ps from 1,900 to 700 K, at no pressure. 1 more of this film's cells was dropped for beginning to crystallise. r²SCAN relaxed the cells to zero pressure, though a cube keeps a shear stress of about 1 GPa, and aged them: it put a vacancy (neutral, and +2) or a proton at each O, or a hydride beside each metal atom, relaxed, undid that and relaxed again, and kept any form that was over 0.04 eV lower with no O–O or metal–metal bond. A wider search can still find lower ones. A sputtered or ALD film isn't made so, and its structure may differ.", "known_errors": "At 34 sites r²SCAN's search was repeated with twice the effort and another seed. Of their 50 lowest barriers, 37 stayed within 0.05 eV. The rest moved by a median of 24%, and three several-fold, mostly as the defect began in another form. At the full cutoff and with opposite finite differences, 12 hops' r²SCAN prefactors moved by 0.08 of a decade (root mean square; 20%), but the harmonic approximation itself wasn't tested. Converged again in cells eight times as large, in r²SCAN at the lower cutoff, 61 barriers moved by 0.10 eV (root mean square; 12% of their mean), and most where the defect rearranges the film widely. Nine more had saddles whose filled level lay over r²SCAN's conduction edge or within 0.3 eV of it, and at least four of those ionised. Even with their electrons kept at the defect, the nine fell by 25% on average (17% in HSE06 at those structures), and two by over 75%. At the same structures, 31 r²SCAN barriers differed in VASP by 0.05 eV (root mean square; 6%). Against the RPA at the same structures, 36 barriers of defects with H were on average 12% lower in r²SCAN, and 7 to 8% in HSE06 and DD-PBE0, while HISS's scattered by 12%. For 24 of bare vacancies, the root mean square difference was 5% in HSE06 and DD-PBE0, 10% in r²SCAN and 14% in HISS. ", "lab_check": "We found no measured barrier or rate that is known to be this defect's, so these values are unchecked. Models of films' anneals and transistors' drift that were built on like calculations have missed their tests against measurements.", "cell": {"atoms": "In30 Ga6 Zn36 O90", "side_Å": 12.75, "film's_density_g/cm³": 6.14}, "site": "cell 4, site 81 (In2Zn2), an O that was chosen at random, apart from its cell's others", "charges": [{"charge": "+2", "start": {"vacant_O_site_in_the_perfect_film": {"its_metals_(and_how_many_O_each_has)": "Zn at 2.02 Å (4 O), In at 2.14 Å (5 O), Zn at 2.24 Å (5 O), In at 2.36 Å (6 O)", "Bader_charge_e": -1.3, "electron's_potential_energy_over_the_mean_at_O_eV": 0.28}}, "search": "12 relaxations at neighbouring places, 23 NEBs and 27 saddles, after pooling with another search in this cell", "hops": [{"hop": "the vacancy moves", "saddles_on_the_way": 3, "at_the_highest": "a rearrangement on the way", "film's_change": {"furthest_move": "O by 1.97 Å", "move_over_0.5_Å": "4 O and 1 Zn", "bonds_broken": "1 In–O and 2 Zn–O", "bonds_made": "2 In–O and 2 Zn–O"}, "saddle": {"its_unstable_mode_moves_most": "O", "moving_O's_metals": "Zn at 1.95 Å (4 O), Zn at 1.97 Å (4 O), Zn at 2.06 Å (4 O), Zn at 2.48 Å (5 O)", "atoms_within_3.5_Å_of_the_moving_O_xyz": "O 0.00 0.00 0.00; Zn -1.61 0.38 -1.03; Zn 0.48 -1.65 0.97; Zn 1.47 0.42 -1.39; Zn 0.14 2.46 0.27; O 2.03 1.89 -0.08; O -1.69 2.25 -0.50; In -1.66 0.13 2.41; In 2.89 0.32 1.21; O 1.30 -2.90 -0.19; O -0.82 -1.85 2.47; O 3.09 -0.51 -0.81; O 1.94 -1.21 2.34; O -1.46 -0.06 -3.05; O -3.07 -0.97 -1.06", "imaginary_wavenumber_cm⁻¹": 66}, "end": {"metals_about_the_emptied_site": "InZn3"}, "end_over_the_start_eV": {"r²SCAN": 0.08, "HSE06": 0.21, "DD-PBE0": 0.22, "HISS": 0.35, "HSE06, relaxed": 0.19}, "barrier_eV": {"r²SCAN": 0.49, "HSE06": 0.6, "DD-PBE0": 0.61, "HISS": 0.76, "HSE06, relaxed": 0.6}, "barrier's_range_across_methods": {"eV": 0.27, "percent_of_their_mean": 44}, "zero-point_change_eV": -0.06, "other_saddles_that_slow_it": [{"over_r²SCAN's_highest_eV": {"r²SCAN": -0.02, "HSE06": -0.03, "DD-PBE0": -0.03, "HISS": -0.07}, "imaginary_wavenumber_cm⁻¹": 43, "zero-point_change_eV": -0.04, "prefactor_THz": {"100 °C": 8.8, "250 °C": 7.4, "400 °C": 6.8}}], "rates": {"100 °C": {"prefactor_THz": 26.0, "log10_of_the_rate_per_second": {"r²SCAN": 6.3, "HSE06": 5.0, "DD-PBE0": 4.9, "HISS": 3.0, "HSE06, relaxed": 5.0}, "range_in_decades": 3.3}, "250 °C": {"prefactor_THz": 20.0, "log10_of_the_rate_per_second": {"r²SCAN": 8.1, "HSE06": 7.2, "DD-PBE0": 7.1, "HISS": 5.8, "HSE06, relaxed": 7.2}, "range_in_decades": 2.3}, "400 °C": {"prefactor_THz": 18.0, "log10_of_the_rate_per_second": {"r²SCAN": 9.1, "HSE06": 8.4, "DD-PBE0": 8.3, "HISS": 7.3, "HSE06, relaxed": 8.4}, "range_in_decades": 1.8}}, "notes": ["Its rates count the other saddle given too, while the barrier and the prefactor beside them are those of r²SCAN's highest alone. A height over it is from single points at both saddles, as the search left them, with spin tested only at a narrow gap. Relaxed HSE06 takes HSE06's."]}, {"hop": "the vacancy moves", "saddles_on_the_way": 2, "film's_change": {"furthest_move": "O by 3.22 Å", "move_over_0.5_Å": "5 O and 3 Zn", "bonds_broken": "3 In–O, 1 Ga–O and 3 Zn–O", "bonds_made": "3 In–O and 4 Zn–O"}, "saddle": {"its_unstable_mode_moves_most": "O", "moving_O's_metals": "In at 2.06 Å (4 O), In at 2.14 Å (5 O)", "atoms_within_3.5_Å_of_the_moving_O_xyz": "O 0.00 0.00 0.00; In 1.06 -0.95 1.48; In 0.66 1.21 -1.64; O -1.10 2.23 -1.13; Zn -1.61 0.24 2.24; O -0.76 -0.08 -2.84; O 2.70 -1.40 0.20; O -0.50 -2.21 2.08; In -2.51 0.84 -1.71; In -0.92 -2.11 -2.18; Zn -1.12 2.90 0.75; O 1.77 0.70 2.65; O 2.12 2.40 -0.64; Zn 1.96 2.29 1.32", "imaginary_wavenumber_cm⁻¹": 105}, "end": {"metals_about_the_emptied_site": "In4"}, "end_over_the_start_eV": {"r²SCAN": 0.65, "HSE06": 0.58, "DD-PBE0": 0.59, "HISS": 0.52, "HSE06, relaxed": 0.59}, "barrier_eV": {"r²SCAN": 1.0, "HSE06": 0.98, "DD-PBE0": 0.99, "HISS": 1.02, "HSE06, relaxed": 0.98}, "barrier's_range_across_methods": {"eV": 0.04, "percent_of_their_mean": 5}, "zero-point_change_eV": 0.0, "rates": {"100 °C": {"prefactor_THz": 5.2, "log10_of_the_rate_per_second": {"r²SCAN": -0.8, "HSE06": -0.6, "DD-PBE0": -0.7, "HISS": -1.1, "HSE06, relaxed": -0.5}, "range_in_decades": 0.6}, "250 °C": {"prefactor_THz": 5.6, "log10_of_the_rate_per_second": {"r²SCAN": 3.1, "HSE06": 3.3, "DD-PBE0": 3.2, "HISS": 2.9, "HSE06, relaxed": 3.4}, "range_in_decades": 0.4}, "400 °C": {"prefactor_THz": 5.9, "log10_of_the_rate_per_second": {"r²SCAN": 5.3, "HSE06": 5.4, "DD-PBE0": 5.4, "HISS": 5.1, "HSE06, relaxed": 5.5}, "range_in_decades": 0.3}}}, {"hop": "the vacancy moves", "saddles_on_the_way": 2, "film's_change": {"furthest_move": "O by 2.76 Å", "move_over_0.5_Å": "5 O and 3 Zn", "bonds_broken": "2 In–O and 3 Zn–O", "bonds_made": "3 In–O and 4 Zn–O"}, "saddle": {"its_unstable_mode_moves_most": "O", "moving_O's_metals": "Zn at 1.91 Å (4 O), In at 2.01 Å (4 O)", "atoms_within_3.5_Å_of_the_moving_O_xyz": "O 0.00 0.00 0.00; Zn -1.05 0.90 1.32; In 1.77 -0.29 0.91; O -2.80 0.04 0.78; In -2.44 -1.47 -0.62; O -0.92 -2.50 -1.52; In -0.08 -1.25 -2.91; O -0.32 0.48 3.11; O -0.37 2.67 -1.72; O 1.86 -0.26 -2.62; O 2.32 1.50 1.90; O 1.53 -2.01 2.26; In 1.31 1.86 -2.63; O 3.42 -0.61 -0.32", "imaginary_wavenumber_cm⁻¹": 66}, "end": {"metals_about_the_emptied_site": "In3"}, "end_over_the_start_eV": {"r²SCAN": 0.84, "HSE06": 0.81, "DD-PBE0": 0.82, "HISS": 0.81, "HSE06, relaxed": 0.81}, "barrier_eV": {"r²SCAN": 1.04, "HSE06": 1.05, "DD-PBE0": 1.06, "HISS": 1.12, "HSE06, relaxed": 1.04}, "barrier's_range_across_methods": {"eV": 0.08, "percent_of_their_mean": 8}, "zero-point_change_eV": -0.02, "rates": {"100 °C": {"prefactor_THz": 11.0, "log10_of_the_rate_per_second": {"r²SCAN": -1.0, "HSE06": -1.1, "DD-PBE0": -1.2, "HISS": -2.1, "HSE06, relaxed": -1.0}, "range_in_decades": 1.1}, "250 °C": {"prefactor_THz": 10.0, "log10_of_the_rate_per_second": {"r²SCAN": 3.0, "HSE06": 2.9, "DD-PBE0": 2.8, "HISS": 2.2, "HSE06, relaxed": 3.0}, "range_in_decades": 0.8}, "400 °C": {"prefactor_THz": 10.0, "log10_of_the_rate_per_second": {"r²SCAN": 5.2, "HSE06": 5.2, "DD-PBE0": 5.1, "HISS": 4.6, "HSE06, relaxed": 5.2}, "range_in_decades": 0.6}}}]}, {"charge": "0", "start": {"vacant_O_site_in_the_perfect_film": {"its_metals_(and_how_many_O_each_has)": "Zn at 2.02 Å (4 O), In at 2.14 Å (5 O), Zn at 2.24 Å (5 O), In at 2.36 Å (6 O)", "Bader_charge_e": -1.3, "electron's_potential_energy_over_the_mean_at_O_eV": 0.28}, "trapped_electrons": {"of_the_highest_filled_level": "In with 3 O has 24% (and gains 0.78 e), Zn with 3 O has 11% (and gains 0.26 e)", "closest_of_those_metals": "In–Zn at 2.64 Å, against 2.93 in the perfect film"}}, "search": "13 relaxations at neighbouring places, 11 NEBs and 15 saddles", "ionising": "It can give electrons to the conduction band. In r²SCAN the lowest such way found has its top 0.17 eV over the start. That is only an upper bound, and has no rate, since the band lies well over its true edge at this k-point.", "hops": "None with a converged saddle and its electrons trapped all the way was found within about 3.5 eV, which doesn't show that there is none."}], "note_on_the_runs": "A run of rough relaxations has up to four, with the time of all and the steps of the longest.", "run_times": ["rough r²SCAN relaxations of a search, in our DFT code, 7 runs (161 atoms): 35 to 274 s each on 8 vCPUs (AMD EPYC).", "rough r²SCAN bands, with their saddles and descents, in our DFT code, 34 runs (161 atoms): 107 to 943 s each on 8 vCPUs (AMD EPYC, AMD EPYC 9755, Intel Xeon).", "a rough r²SCAN saddle and its descents, in our DFT code, 4 runs (161 atoms): 193 to 322 s each on 4 vCPUs (AMD EPYC, AMD EPYC 9755).", "r²SCAN saddle search and single point, in our DFT code, 4 runs (161 atoms): 174 to 325 s each on 8 vCPUs (AMD EPYC, Intel Xeon).", "single points in HSE06, DD-PBE0, HISS, with the search for lower states, in our DFT code, 4 runs (161 atoms): 47 to 60 s each on one H100.", "HSE06 saddle search and single point, in our DFT code, 3 runs (161 atoms): 31 to 49 s each on one H100.", "r²SCAN relaxation and single point, in our DFT code, 3 runs (161 atoms): 133 to 275 s each on 8 vCPUs (AMD EPYC, Intel Xeon).", "HSE06 relaxation and single point, in our DFT code (161 atoms): 27 s on one H100.", "the whole cell's rough r²SCAN force constants, by finite differences, in our DFT code, 5 runs (161 atoms): 167 to 261 s each on one H100.", "single points in HSE06, DD-PBE0, HISS, with the search for lower states, in our DFT code, 2 runs (161 atoms): 36 s each on one H200.", "HSE06 relaxation and single point, in our DFT code, 2 runs (161 atoms): 19 to 20 s each on one H200.", "single points in r²SCAN, HSE06, DD-PBE0, HISS, with the search for lower states, in our DFT code, 2 runs (161 atoms): 44 to 67 s each on one H100."]}